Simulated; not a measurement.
{"step": "SiClI* → SiI* + Cl*", "face": "NiSi(010)", "method": "r²SCAN+rVV10 single points in two plane-wave PAW programs, our DFT code and VASP 6.6.1 (at 600 eV, mostly on its GW or hard potentials, with real-space projectors and from a rough start in RPBE), on a saddle and the minima on its two sides, as rev-vdW-DF2 made them from a learned potential's path. They share the slab of 80 atoms, the k-mesh and the smearing. Both values are without spin, so that they can be compared. rev-vdW-DF2 found no moment at the saddle, though r²SCAN may have a lower, magnetic state. The minima needn't be the lowest states of the reactants and products, and a star marks what is adsorbed. This tests the programs, and says nothing of the functional's own error.", "bonded": {"before": "Cl to 1 Ni; Si to 2 Si", "top": "Cl to 1 Ni; Si to 1 Ni and 2 Si", "after": "Cl to 2 Ni; Si to 2 Ni and 2 Si"}, "top_above_the_minimum_before_it_eV": {"our DFT code": 0.559, "VASP": 0.566, "difference": "0.007 eV, 1.2% of their mean size"}, "top_above_the_minimum_after_it_eV": {"our DFT code": 0.396, "VASP": 0.407, "difference": "0.011 eV, 2.7% of their mean size"}, "run_times": ["r²SCAN+rVV10 single point on a slab in our DFT code, with a search for lower electronic states, 3 runs (83 atoms): 202 to 382 s each on 16 vCPUs (Intel Xeon)."]}